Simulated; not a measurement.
{"series": "Ordered monolayers: R = 11-hydroxyundecyl; bare α-Al₂O₃(0001); 2.56 molecules per nm²", "what_changes": "the head", "about": "These values are gathered from the members' own records, and the series may have further members that aren't given here. A pair of members is compared in the methods that have both. The methods disagree on it if two put it in opposite orders, each by more than any stated margin, and it's otherwise too close to tell if one is within that margin. Signs are counted likewise. A percentage is null where the mean size is within the margin. Agreement between methods doesn't show that they're right.", "quantities": [{"quantity": "the energy of the equation, per molecule, in eV", "methods_and_checks": ["Plane-wave PAW DFT in VASP 6.6.1, at 0 K with no vibrations. rev-vdW-DF2 relaxed the structures, and r²SCAN+rVV10, optB88-vdW and BEEF-vdW are single points on those. These calculations missed our marks against measured monolayers, as their changes of work function are off by 69 to 87%, mostly too negative, and their energies are unchecked. A second, harder search of 55 random layers found a packing over 0.1 eV lower for 3 of them, by up to 0.3 eV (16%). It moved their changes of work function, which depend strongly on the packing, by about 0.14 eV (12%) on average, and by up to 1.6 eV."], "members": [{"member": "R–COOH → RCOO* + H*", "rev-vdW-DF2": -3.09, "r²SCAN+rVV10": -3.11, "optB88-vdW": -3.6, "BEEF-vdW": -2.91}, {"member": "R–PO(OH)₂ → RPO₃H* + H*", "note": "Protons moved as it relaxed. In each cell the molecules have given 2 to the face, where by the equation they give 1. The values are of the relaxed structure. One of the face's Al has moved by 2.0 Å under the layer, and the values include that change of the face.", "rev-vdW-DF2": -5.14, "r²SCAN+rVV10": -5.42, "optB88-vdW": -5.65, "BEEF-vdW": -4.72}, {"member": "R–SH → RS* + H*", "rev-vdW-DF2": -2.25, "r²SCAN+rVV10": -2.41, "optB88-vdW": -2.72, "BEEF-vdW": -1.71}], "agreement": {"margin": 0.1, "all methods": {"on_each_member's_sign": {"agree": 3, "disagree": 0}, "on_each_pair's_order": {"agree": 3, "disagree": 0}}, "r²SCAN+rVV10 against rev-vdW-DF2": {"on_each_member's_sign": {"agree": 3, "disagree": 0}, "on_each_pair's_order": {"agree": 3, "disagree": 0}, "mean_difference": -0.153, "mean_absolute_difference_as_percent_of_the_mean_size": 4.4, "mean_absolute_difference_in_changes_between_members_as_percent_of_their_mean_size": 9.0}, "optB88-vdW against rev-vdW-DF2": {"on_each_member's_sign": {"agree": 3, "disagree": 0}, "on_each_pair's_order": {"agree": 3, "disagree": 0}, "mean_difference": -0.497, "mean_absolute_difference_as_percent_of_the_mean_size": 14.2, "mean_absolute_difference_in_changes_between_members_as_percent_of_their_mean_size": 1.4}, "BEEF-vdW against rev-vdW-DF2": {"on_each_member's_sign": {"agree": 3, "disagree": 0}, "on_each_pair's_order": {"agree": 3, "disagree": 0}, "mean_difference": 0.38, "mean_absolute_difference_as_percent_of_the_mean_size": 10.9, "mean_absolute_difference_in_changes_between_members_as_percent_of_their_mean_size": 12.5}}}, {"quantity": "the change of work function, in eV", "methods_and_checks": ["Plane-wave PAW DFT in VASP 6.6.1, at 0 K with no vibrations. rev-vdW-DF2 relaxed the structures, and r²SCAN+rVV10, optB88-vdW and BEEF-vdW are single points on those. These calculations missed our marks against measured monolayers, as their changes of work function are off by 69 to 87%, mostly too negative, and their energies are unchecked. A second, harder search of 55 random layers found a packing over 0.1 eV lower for 3 of them, by up to 0.3 eV (16%). It moved their changes of work function, which depend strongly on the packing, by about 0.14 eV (12%) on average, and by up to 1.6 eV."], "members": [{"member": "R–COOH → RCOO* + H*", "rev-vdW-DF2": -1.84, "r²SCAN+rVV10": -1.84, "optB88-vdW": -1.85, "BEEF-vdW": -1.8}, {"member": "R–PO(OH)₂ → RPO₃H* + H*", "note": "Protons moved as it relaxed. In each cell the molecules have given 2 to the face, where by the equation they give 1. The values are of the relaxed structure. One of the face's Al has moved by 2.0 Å under the layer, and the values include that change of the face.", "rev-vdW-DF2": -0.78, "r²SCAN+rVV10": -0.71, "optB88-vdW": -0.77, "BEEF-vdW": -0.69}, {"member": "R–SH → RS* + H*", "rev-vdW-DF2": 0.48, "r²SCAN+rVV10": 0.57, "optB88-vdW": 0.49, "BEEF-vdW": 0.55}], "agreement": {"margin": 0.3, "all methods": {"on_each_member's_sign": {"agree": 3, "disagree": 0}, "on_each_pair's_order": {"agree": 3, "disagree": 0}}, "r²SCAN+rVV10 against rev-vdW-DF2": {"on_each_member's_sign": {"agree": 3, "disagree": 0}, "on_each_pair's_order": {"agree": 3, "disagree": 0}, "mean_difference": 0.0533, "mean_absolute_difference_as_percent_of_the_mean_size": 5.2, "mean_absolute_difference_in_changes_between_members_as_percent_of_their_mean_size": 3.9}, "optB88-vdW against rev-vdW-DF2": {"on_each_member's_sign": {"agree": 3, "disagree": 0}, "on_each_pair's_order": {"agree": 3, "disagree": 0}, "mean_difference": 0.00333, "mean_absolute_difference_as_percent_of_the_mean_size": 1.0, "mean_absolute_difference_in_changes_between_members_as_percent_of_their_mean_size": 0.9}, "BEEF-vdW against rev-vdW-DF2": {"on_each_member's_sign": {"agree": 3, "disagree": 0}, "on_each_pair's_order": {"agree": 3, "disagree": 0}, "mean_difference": 0.0667, "mean_absolute_difference_as_percent_of_the_mean_size": 6.5, "mean_absolute_difference_in_changes_between_members_as_percent_of_their_mean_size": 2.2}}}]}